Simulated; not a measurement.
{"material": "P-6m2 WN(10-10) on Pbcn CaB₂O₄(001)", "family": "metals on semiconductors and insulators", "design": {"substrate": "CaB2O4", "film": "WN", "fit": 1}, "method": "One abrupt interface between two stoichiometric slabs in vacuum, at 0 K, with the film strained to the substrate. Indices are on the axes of each space group's standard setting. Each crystal was relaxed beforehand in r²SCAN+rVV10 in VASP. The learned potential PET-MAD ranked its faces and endings, and with D3 chose the arrangement, and but for magnetic metals and some other magnets set the film's thinning and inner displacements and each slab's far face, which DFT holds as they are. r²SCAN+rVV10 in our DFT code (PAW, 480 eV, dipole correction) relaxed up to 6 Å on each side of the interface, and the same atoms of each slab alone, for up to three pairs of endings. The values are those of the pair with the highest work of separation less the cost of its two cuts, which is the potential's less what the bare slabs gain in DFT. Band edges are those of the unstrained bulk crystals in HSE06, plus any spin–orbit shift from r²SCAN in VASP, lined up by the atoms' potentials in each slab's middle, and followed to the interface along any field there.", "check_against_measurements": {"summary": "The barriers were compared with published measurements on 249 pairs, whatever face was measured and with a pair's two barriers related by its measured gap, and were 0.45 eV off for electrons and 0.53 for holes (root mean square), with the largest misses on wide gaps. Their differences between two substrates under one metal beat predicting none, though for electrons only narrowly without the gaps of over 5 eV, but those between two metals on one substrate didn't: they were 0.44 eV off against 0.38, though 70% of those measured at 0.2 eV or more had the right sign. The works were compared with those of 62 pairs, mostly from liquid drops on ceramics or glass and then raised by 28% (the median by which the solid metals' calculated surface energies exceed their liquids' measured surface tensions), and were 0.76 J/m² too high on average, most of all on nitrides, SiC and diamond, and their differences were worse than predicting none (1.04 against 0.54 J/m²). The dipole is unchecked. Where two metals' barriers were calculated to differ by 0.65 eV or more, the measured difference was typically a third of that, so a ranking of metals is the calculation's, and may not hold in real contacts. The 25 electron barriers that were calculated at 0.6 eV or less, with 1.5 eV or more for holes, were 0.5 eV too low on average. About a fifth of the library was added after this comparison: most of its magnets, ordered alloys and semimetals, every crystal of over 24 atoms, and those with Pr, Nd or a noble gas. Eleven electron barriers with those metals, seven of them Cr's, were then 0.77 eV off, or 0.43 without Cr on BN, which was 2.2 eV too low. Three more were stopped unfinished.", "properties": {"electron barrier": {"bar": "missed, with an error in a change of substrate of 0.63 eV, against a bar of 0.40 and 1.31 for predicting no change", "least_change_taken_as_resolved": "0.65 eV"}, "hole barrier": {"bar": "missed, with an error in a change of substrate of 0.80 eV, against a bar of 0.40 and 1.71 for predicting no change", "least_change_taken_as_resolved": "0.8 eV"}}, "failed": {"a barrier's change between two metals on one substrate": "an error of 0.44 eV, against a bar of 0.40 and 0.38 for predicting no change", "work of separation": "an error in a change of 1.04 J/m², against a bar of 0.45 and 0.54 for predicting no change"}}, "known_limit": "Against measurements of liquid metals on crystals with a gap, this method's works of separation did worse than predicting no change. They are those of ideal, clean faces, and can be many times the measured ones, above all on diamond, SiC and nitrides.", "warnings": ["Only those faces of CaB₂O₄ that have small cells were tried, so it may have one of lower energy.", "Nothing tests how far the two crystals would react in time, or whether this interface could be grown. Other faces, endings or oxygen contents can give very different values."], "substrate": {"formula": "CaB2O4", "space_group": "Pbcn", "lattice_lengths_A": [11.622, 4.276, 6.104], "face": "(001)", "cells_in_the_ending": 1, "outer_planes_before_relaxing": "B₂O₂, O₂ at 0.3 Å, Ca₂ at 1.0 Å, B₂O₂ at 1.6 Å", "on_the_relaxed_bare_face": "each element's outermost atom lies at a depth of 0.0 Å for B, 0.0 Å for O and 0.8 Å for Ca", "hse06_gap_eV": 7.22, "r2scan_rvv10_gap_without_spin_orbit_coupling_eV": 5.96, "spin_orbit_coupling_included": false, "bare_ionisation_energy_eV": 7.33, "bare_electron_affinity_eV": 0.11}, "film": {"formula": "WN", "space_group": "P-6m2", "lattice_lengths_A": [2.845, 2.845, 2.888], "face": "(10-10)", "cells_in_the_ending": 1, "outer_planes_before_relaxing": "N, W at 0.8 Å, N at 2.5 Å", "on_the_relaxed_bare_face": "each element's outermost atom lies at a depth of 0.0 Å for N and 0.7 Å for W", "note": "The lattice lengths are the unstrained crystal's, and the bare levels the strained film's.", "bare_work_function_eV": 5.1}, "fit": "12 cells of WN(10-10) on 2 of CaB₂O₄(001), with [1-210] along [010], in 99.4 Å² and 288 atoms; the film is strained by +0.6% and +0.2% in the plane and −0.2% along its normal", "values": {"electron_barrier_eV": 3.73, "hole_barrier_eV": 3.49, "work_of_separation_J_per_m2": 0.69, "shortest_distance_across_A": 1.62, "interface_dipole_eV": 1.26}, "standard_errors": {}, "definitions": {"electron_barrier_eV": "The substrate's conduction edge less the Fermi level.", "hole_barrier_eV": "The Fermi level less the substrate's valence edge.", "work_of_separation_J_per_m2": "The energy to part the interface into two relaxed slabs, with the film still strained.", "shortest_distance_across_A": "The shortest distance between an atom of the substrate and one of the film.", "interface_dipole_eV": "How far joining raises the film's levels against the substrate's, from where a common vacuum level puts them."}, "search": ["the learned potential PET-MAD, with D3's dispersion, relaxed 32 placings, and has a work of separation of 0.45 J/m² for this one", "CaB₂O₄ ends, before relaxing and in one cell of its face, in B₂O₂, O₂ at 0.3 Å, Ca₂ at 1.0 Å, B₂O₂ at 1.6 Å", "WN ends, before relaxing and in one cell of its face, in N, W at 0.8 Å, N at 2.5 Å"], "other_endings": [], "bonding": "shortest distance across 1.62 Å (N–B, the film's atom first); contacts within 1.17 times their covalent radii and 0.7 Å of both atoms' shortest: N–B 2.0 per nm² at 1.62–1.63 Å, W–O 3.0 per nm² at 1.98–2.07 Å, N–Ca 3.0 per nm² at 2.66–2.77 Å", "structure": {"cell_A": [[8.553, 0.0, 0.0], [0.0, 11.622, 0.0], [0.0, 0.0, 43.2]], "symbols": "O O B B O O Ca Ca O O B B O O O O B B O O Ca Ca O O B B O O O O B B O O Ca Ca O O B B O O O O B B O O Ca Ca O O B B O O O O B B O O Ca Ca O O B B O O O O B B O O Ca Ca O O B B O O O O B B O O Ca Ca O O B B O O O O B B O O Ca Ca O O B B O O O O B B O O Ca Ca O O B B O O O O B B O O Ca Ca O O B B O O O O B B O O Ca Ca O O B B O O O O B B O O Ca Ca O O B B O O W N W N W N W N W N W N W N W N W N W N W N W N W N W N W N W N W N W N W N W N W N W N W N W N W N W N W N W N W N W N W N W N W N W N W N W N W N W N W N W N W N W N W N W N W N W N W N W N W N W N W N W N W N W N W N W N W N W N W N W N", "substrate_atoms": 168, "positions_from_the_learned_potential_A": [[3.28, 4.85, 6.98], [1.14, 0.95, 6.99], [3.69, 3.6, 6.96], [1.55, 2.21, 6.96], [2.94, 2.42, 6.99], [0.8, 3.38, 6.99], [3.38, 0.09, 7.73], [1.24, 5.72, 7.72], [0.58, 8.21, 7.92], [2.72, 9.22, 7.92], [1.35, 9.34, 8.23], [3.49, 8.09, 8.23], [0.89, 10.47, 8.73], [3.04, 6.96, 8.72], [3.3, 1.01, 9.8], [1.16, 4.8, 9.8], [2.86, 2.24, 10.02], [0.73, 3.57, 10.02], [3.62, 3.39, 10.16], [1.48, 2.42, 10.16], [0.99, 11.59, 10.75], [3.12, 5.84, 10.75], [1.47, 9.21, 11.45], [3.61, 8.22, 11.45], [0.71, 8.05, 11.55], [2.85, 9.38, 11.55], [1.15, 6.81, 11.71], [3.29, 10.62, 11.71], [3.13, 4.81, 12.85], [0.99, 1.0, 12.85], [3.56, 3.58, 13.05], [1.42, 2.24, 13.05], [2.81, 2.41, 13.18], [0.67, 3.4, 13.18], [3.3, 0.0, 13.8], [1.16, 5.81, 13.8], [0.67, 8.22, 14.43], [2.81, 9.21, 14.43], [1.42, 9.39, 14.56], [3.56, 8.05, 14.56], [0.99, 10.62, 14.76], [3.13, 6.81, 14.76], [3.29, 1.0, 15.9], [1.15, 4.81, 15.9], [2.85, 2.24, 16.1], [0.72, 3.58, 16.1], [3.61, 3.4, 16.23], [1.47, 2.41, 16.23], [0.98, 0.0, 16.86], [3.11, 5.81, 16.86], [1.47, 9.21, 17.48], [3.61, 8.22, 17.48], [0.72, 8.05, 17.61], [2.85, 9.39, 17.61], [1.15, 6.81, 17.81], [3.29, 10.62, 17.81], [3.08, 4.8, 18.95], [0.95, 1.0, 18.98], [3.54, 3.57, 19.11], [1.4, 2.23, 19.19], [2.79, 2.4, 19.2], [0.66, 3.38, 19.44], [3.28, 0.01, 19.88], [1.14, 5.8, 19.92], [0.61, 8.21, 20.51], [2.73, 9.19, 20.43], [1.36, 9.37, 20.65], [3.51, 8.05, 20.58], [0.93, 10.6, 20.92], [3.1, 6.8, 20.81], [3.3, 1.17, 21.88], [1.07, 4.88, 22.28], [2.86, 2.35, 22.27], [0.7, 3.62, 22.48], [3.63, 3.48, 22.45], [1.49, 2.48, 22.54], [1.11, 11.62, 22.98], [3.21, 5.88, 22.94], [1.54, 9.28, 23.45], [3.69, 8.35, 23.01], [0.88, 8.24, 24.18], [2.92, 9.46, 23.29], [1.74, 7.11, 24.36], [3.34, 10.7, 23.31], [7.56, 4.85, 6.98], [5.42, 0.95, 6.99], [7.96, 3.6, 6.96], [5.82, 2.21, 6.96], [7.22, 2.42, 6.99], [5.08, 3.38, 6.99], [7.66, 0.09, 7.73], [5.51, 5.72, 7.72], [4.86, 8.21, 7.92], [7.0, 9.22, 7.92], [5.63, 9.34, 8.23], [7.77, 8.09, 8.23], [5.17, 10.47, 8.73], [7.31, 6.96, 8.72], [7.57, 1.01, 9.8], [5.43, 4.8, 9.8], [7.14, 2.24, 10.02], [5.0, 3.57, 10.02], [7.9, 3.39, 10.16], [5.76, 2.42, 10.16], [5.26, 11.59, 10.75], [7.4, 5.84, 10.75], [5.74, 9.21, 11.45], [7.88, 8.22, 11.45], [4.99, 8.05, 11.55], [7.13, 9.38, 11.55], [5.43, 6.81, 11.71], [7.57, 10.62, 11.71], [7.4, 4.81, 12.85], [5.26, 1.0, 12.85], [7.84, 3.58, 13.05], [5.7, 2.24, 13.05], [7.09, 2.41, 13.18], [4.95, 3.4, 13.18], [7.58, 0.0, 13.8], [5.44, 5.81, 13.8], [4.95, 8.22, 14.43], [7.09, 9.21, 14.43], [5.7, 9.39, 14.56], [7.84, 8.05, 14.56], [5.26, 10.62, 14.76], [7.4, 6.81, 14.76], [7.57, 1.0, 15.9], [5.43, 4.81, 15.9], [7.13, 2.24, 16.1], [4.99, 3.58, 16.1], [7.88, 3.4, 16.23], [5.74, 2.41, 16.23], [5.25, 0.0, 16.86], [7.39, 5.81, 16.86], [5.74, 9.21, 17.48], [7.88, 8.22, 17.48], [4.99, 8.05, 17.61], [7.13, 9.39, 17.61], [5.43, 6.81, 17.81], [7.57, 10.62, 17.81], [7.43, 4.81, 18.98], [5.28, 1.02, 18.95], [7.83, 3.58, 19.25], [5.69, 2.25, 19.17], [7.06, 2.44, 19.42], [4.92, 3.41, 19.24], [7.56, 0.0, 19.91], [5.41, 5.8, 19.87], [4.89, 8.25, 20.39], [7.04, 9.18, 20.42], [5.66, 9.39, 20.55], [7.78, 8.03, 20.64], [5.26, 10.63, 20.77], [7.34, 6.81, 20.9], [7.57, 0.97, 22.22], [5.51, 4.74, 21.93], [7.14, 2.21, 22.43], [5.02, 3.56, 22.26], [7.88, 3.37, 22.64], [5.74, 2.39, 22.5], [5.27, 0.01, 22.82], [7.29, 5.77, 22.96], [5.96, 9.11, 23.13], [8.09, 7.97, 23.58], [5.03, 8.07, 23.26], [7.23, 9.05, 23.68], [5.33, 6.83, 23.59], [7.68, 10.22, 24.24], [2.0, 4.25, 36.24], [3.43, 2.79, 35.54], [3.42, 4.25, 33.89], [4.85, 2.8, 33.04], [2.0, 4.25, 31.42], [3.42, 2.8, 30.6], [3.41, 4.27, 28.95], [4.85, 2.81, 28.2], [1.99, 4.23, 26.53], [3.42, 2.79, 25.84], [2.0, 1.34, 36.24], [3.43, 11.51, 35.54], [3.42, 1.34, 33.89], [4.85, 11.51, 33.04], [2.0, 1.34, 31.42], [3.42, 11.51, 30.6], [3.42, 1.35, 28.97], [4.85, 11.52, 28.21], [2.01, 1.36, 26.55], [3.43, 11.53, 25.91], [2.0, 10.06, 36.24], [3.43, 8.6, 35.54], [3.42, 10.06, 33.89], [4.85, 8.61, 33.04], [2.0, 10.06, 31.42], [3.42, 8.61, 30.6], [3.42, 10.05, 28.95], [4.86, 8.6, 28.18], [2.05, 10.08, 26.55], [3.47, 8.66, 25.85], [2.0, 7.15, 36.24], [3.43, 5.7, 35.54], [3.42, 7.15, 33.89], [4.85, 5.7, 33.04], [2.0, 7.15, 31.42], [3.42, 5.7, 30.6], [3.44, 7.16, 28.94], [4.85, 5.71, 28.17], [2.02, 7.1, 26.31], [3.46, 5.63, 25.78], [4.85, 4.25, 36.24], [6.28, 2.79, 35.54], [6.27, 4.25, 33.89], [7.7, 2.8, 33.04], [4.85, 4.25, 31.42], [6.28, 2.8, 30.6], [6.27, 4.25, 28.97], [7.7, 2.77, 28.2], [4.85, 4.24, 26.53], [6.27, 2.79, 25.84], [4.85, 1.34, 36.24], [6.28, 11.51, 35.54], [6.27, 1.34, 33.89], [7.7, 11.51, 33.04], [4.85, 1.34, 31.42], [6.28, 11.51, 30.6], [6.28, 1.33, 28.96], [7.71, 11.48, 28.13], [4.84, 1.37, 26.56], [6.19, 11.6, 25.81], [4.85, 10.06, 36.24], [6.28, 8.6, 35.54], [6.27, 10.06, 33.89], [7.7, 8.61, 33.04], [4.85, 10.06, 31.42], [6.28, 8.61, 30.6], [6.28, 10.05, 28.94], [7.71, 8.63, 28.13], [4.87, 10.07, 26.55], [6.26, 8.56, 25.85], [4.85, 7.15, 36.24], [6.28, 5.7, 35.54], [6.27, 7.15, 33.89], [7.7, 5.7, 33.04], [4.85, 7.15, 31.42], [6.28, 5.7, 30.6], [6.29, 7.16, 28.94], [7.7, 5.7, 28.22], [4.85, 7.15, 26.5], [6.3, 5.66, 25.86], [7.7, 4.25, 36.24], [0.57, 2.79, 35.54], [0.57, 4.25, 33.89], [2.0, 2.8, 33.04], [7.7, 4.25, 31.42], [0.57, 2.8, 30.6], [0.58, 4.25, 28.97], [1.99, 2.81, 28.2], [7.69, 4.21, 26.56], [0.57, 2.78, 25.85], [7.7, 1.34, 36.24], [0.57, 11.51, 35.54], [0.57, 1.34, 33.89], [2.0, 11.51, 33.04], [7.7, 1.34, 31.42], [0.57, 11.51, 30.6], [0.56, 1.33, 28.96], [2.0, 11.52, 28.21], [7.7, 1.35, 26.53], [0.66, 11.61, 25.79], [7.7, 10.06, 36.24], [0.57, 8.6, 35.54], [0.57, 10.06, 33.89], [2.0, 8.61, 33.04], [7.7, 10.06, 31.42], [0.57, 8.61, 30.6], [0.59, 10.05, 28.93], [2.01, 8.58, 28.13], [7.7, 10.12, 26.24], [0.6, 8.62, 25.73], [7.7, 7.15, 36.24], [0.57, 5.7, 35.54], [0.57, 7.15, 33.89], [2.0, 5.7, 33.04], [7.7, 7.15, 31.42], [0.57, 5.7, 30.6], [0.57, 7.16, 28.93], [2.0, 5.74, 28.14], [7.67, 7.12, 26.56], [0.48, 5.58, 25.86]], "relaxed_positions_A": [[3.28, 4.85, 6.98], [1.14, 0.95, 6.99], [3.69, 3.6, 6.96], [1.55, 2.21, 6.96], [2.94, 2.42, 6.99], [0.8, 3.38, 6.99], [3.38, 0.09, 7.73], [1.24, 5.72, 7.72], [0.58, 8.21, 7.92], [2.72, 9.22, 7.92], [1.35, 9.34, 8.23], [3.49, 8.09, 8.23], [0.89, 10.47, 8.73], [3.04, 6.96, 8.72], [3.3, 1.01, 9.8], [1.16, 4.8, 9.8], [2.86, 2.24, 10.02], [0.73, 3.57, 10.02], [3.62, 3.39, 10.16], [1.48, 2.42, 10.16], [0.99, 11.59, 10.75], [3.12, 5.84, 10.75], [1.47, 9.21, 11.45], [3.61, 8.22, 11.45], [0.71, 8.05, 11.55], [2.85, 9.38, 11.55], [1.15, 6.81, 11.71], [3.29, 10.62, 11.71], [3.13, 4.81, 12.85], [0.99, 1.0, 12.85], [3.56, 3.58, 13.05], [1.42, 2.24, 13.05], [2.81, 2.41, 13.18], [0.67, 3.4, 13.18], [3.3, 0.0, 13.8], [1.16, 5.81, 13.8], [0.67, 8.22, 14.43], [2.81, 9.21, 14.43], [1.42, 9.39, 14.56], [3.56, 8.05, 14.56], [0.99, 10.62, 14.76], [3.13, 6.81, 14.76], [3.29, 1.0, 15.9], [1.15, 4.81, 15.9], [2.85, 2.24, 16.1], [0.72, 3.58, 16.1], [3.61, 3.4, 16.23], [1.47, 2.41, 16.23], [0.98, 0.0, 16.86], [3.11, 5.81, 16.86], [1.47, 9.21, 17.48], [3.61, 8.22, 17.48], [0.72, 8.05, 17.61], [2.85, 9.39, 17.61], [1.15, 6.81, 17.81], [3.29, 10.62, 17.81], [3.07, 4.79, 18.93], [0.89, 1.02, 18.95], [3.5, 3.56, 19.12], [1.36, 2.24, 19.15], [2.75, 2.4, 19.16], [0.63, 3.4, 19.39], [3.22, -0.01, 19.89], [1.12, 5.8, 19.91], [0.54, 8.18, 20.48], [2.67, 9.16, 20.37], [1.29, 9.35, 20.59], [3.46, 8.03, 20.55], [0.87, 10.59, 20.82], [3.07, 6.78, 20.77], [3.36, 1.23, 21.8], [1.05, 4.86, 22.21], [2.84, 2.35, 22.22], [0.67, 3.59, 22.4], [3.56, 3.52, 22.5], [1.45, 2.45, 22.43], [0.87, 11.5, 22.98], [3.14, 5.87, 22.92], [1.41, 9.16, 23.19], [3.64, 8.38, 22.84], [0.86, 8.22, 24.11], [2.77, 9.45, 23.1], [1.81, 7.13, 24.28], [3.14, 10.7, 23.18], [7.56, 4.85, 6.98], [5.42, 0.95, 6.99], [7.96, 3.6, 6.96], [5.82, 2.21, 6.96], [7.22, 2.42, 6.99], [5.08, 3.38, 6.99], [7.66, 0.09, 7.73], [5.51, 5.72, 7.72], [4.86, 8.21, 7.92], [7.0, 9.22, 7.92], [5.63, 9.34, 8.23], [7.77, 8.09, 8.23], [5.17, 10.47, 8.73], [7.31, 6.96, 8.72], [7.57, 1.01, 9.8], [5.43, 4.8, 9.8], [7.14, 2.24, 10.02], [5.0, 3.57, 10.02], [7.9, 3.39, 10.16], [5.76, 2.42, 10.16], [5.26, 11.59, 10.75], [7.4, 5.84, 10.75], [5.74, 9.21, 11.45], [7.88, 8.22, 11.45], [4.99, 8.05, 11.55], [7.13, 9.38, 11.55], [5.43, 6.81, 11.71], [7.57, 10.62, 11.71], [7.4, 4.81, 12.85], [5.26, 1.0, 12.85], [7.84, 3.58, 13.05], [5.7, 2.24, 13.05], [7.09, 2.41, 13.18], [4.95, 3.4, 13.18], [7.58, 0.0, 13.8], [5.44, 5.81, 13.8], [4.95, 8.22, 14.43], [7.09, 9.21, 14.43], [5.7, 9.39, 14.56], [7.84, 8.05, 14.56], [5.26, 10.62, 14.76], [7.4, 6.81, 14.76], [7.57, 1.0, 15.9], [5.43, 4.81, 15.9], [7.13, 2.24, 16.1], [4.99, 3.58, 16.1], [7.88, 3.4, 16.23], [5.74, 2.41, 16.23], [5.25, 0.0, 16.86], [7.39, 5.81, 16.86], [5.74, 9.21, 17.48], [7.88, 8.22, 17.48], [4.99, 8.05, 17.61], [7.13, 9.39, 17.61], [5.43, 6.81, 17.81], [7.57, 10.62, 17.81], [7.37, 4.82, 19.0], [5.25, 1.02, 18.95], [7.79, 3.59, 19.25], [5.65, 2.25, 19.22], [7.03, 2.45, 19.45], [4.88, 3.4, 19.34], [7.51, 0.01, 19.91], [5.38, 5.82, 19.91], [4.84, 8.24, 20.36], [6.98, 9.19, 20.45], [5.6, 9.38, 20.57], [7.72, 8.03, 20.68], [5.19, 10.62, 20.8], [7.26, 6.83, 20.99], [7.45, 0.98, 22.21], [5.4, 4.87, 22.14], [7.06, 2.24, 22.43], [4.95, 3.64, 22.37], [7.84, 3.38, 22.58], [5.68, 2.47, 22.55], [5.14, 0.03, 22.84], [7.33, 5.75, 23.03], [5.89, 9.11, 23.22], [8.02, 7.86, 23.76], [4.88, 8.21, 23.4], [7.06, 8.94, 24.09], [5.08, 7.04, 24.07], [7.74, 10.18, 24.24], [2.16, 4.27, 36.11], [3.59, 2.82, 35.41], [3.59, 4.27, 33.75], [5.01, 2.82, 32.91], [2.16, 4.27, 31.28], [3.59, 2.82, 30.46], [3.59, 4.33, 28.77], [5.01, 2.79, 28.08], [2.14, 4.24, 26.41], [3.58, 2.8, 25.69], [2.16, 1.36, 36.11], [3.59, 11.53, 35.41], [3.59, 1.36, 33.75], [5.01, 11.54, 32.91], [2.16, 1.37, 31.28], [3.59, 11.54, 30.46], [3.58, 1.4, 28.87], [5.01, 11.59, 28.08], [2.17, 1.4, 26.41], [3.6, 11.6, 25.71], [2.16, 10.08, 36.11], [3.59, 8.63, 35.41], [3.59, 10.08, 33.75], [5.01, 8.63, 32.91], [2.16, 10.08, 31.28], [3.59, 8.63, 30.46], [3.6, 10.1, 28.77], [5.04, 8.59, 27.96], [2.2, 10.14, 26.41], [3.62, 8.75, 25.68], [2.16, 7.17, 36.11], [3.59, 5.72, 35.41], [3.59, 7.18, 33.75], [5.01, 5.73, 32.91], [2.16, 7.18, 31.28], [3.59, 5.72, 30.46], [3.6, 7.21, 28.79], [5.01, 5.79, 27.95], [2.19, 7.15, 26.22], [3.55, 5.57, 25.64], [5.01, 4.27, 36.11], [6.44, 2.82, 35.41], [6.44, 4.27, 33.75], [7.86, 2.82, 32.91], [5.01, 4.27, 31.28], [6.44, 2.82, 30.46], [6.39, 4.24, 28.85], [7.85, 2.83, 28.09], [5.0, 4.24, 26.4], [6.43, 2.81, 25.69], [5.01, 1.36, 36.11], [6.44, 11.53, 35.41], [6.44, 1.36, 33.75], [7.86, 11.54, 32.91], [5.01, 1.37, 31.28], [6.44, 11.54, 30.46], [6.46, 1.35, 28.84], [7.87, 11.5, 27.99], [5.0, 1.4, 26.43], [6.34, 11.68, 25.68], [5.01, 10.08, 36.11], [6.44, 8.63, 35.41], [6.44, 10.08, 33.75], [7.86, 8.63, 32.91], [5.01, 10.08, 31.28], [6.44, 8.63, 30.46], [6.44, 10.06, 28.77], [7.88, 8.74, 27.94], [4.99, 10.15, 26.42], [6.52, 8.65, 25.61], [5.01, 7.17, 36.11], [6.44, 5.72, 35.41], [6.44, 7.18, 33.75], [7.86, 5.73, 32.91], [5.01, 7.18, 31.28], [6.44, 5.72, 30.46], [6.49, 7.16, 28.73], [7.85, 5.58, 28.08], [4.97, 7.15, 26.13], [6.48, 5.58, 25.66], [7.86, 4.27, 36.11], [0.74, 2.82, 35.41], [0.73, 4.27, 33.75], [2.16, 2.82, 32.91], [7.86, 4.27, 31.28], [0.74, 2.82, 30.46], [0.76, 4.24, 28.86], [2.16, 2.79, 28.07], [7.85, 4.2, 26.43], [0.73, 2.81, 25.7], [7.86, 1.36, 36.11], [0.74, 11.53, 35.41], [0.73, 1.36, 33.75], [2.16, 11.54, 32.91], [7.86, 1.37, 31.28], [0.74, 11.54, 30.46], [0.72, 1.34, 28.82], [2.16, 11.58, 28.06], [7.85, 1.38, 26.4], [0.79, 11.67, 25.63], [7.86, 10.08, 36.11], [0.74, 8.63, 35.41], [0.73, 10.08, 33.75], [2.16, 8.63, 32.91], [7.86, 10.08, 31.28], [0.74, 8.63, 30.46], [0.76, 10.07, 28.78], [2.17, 8.56, 27.97], [7.88, 10.17, 26.24], [0.79, 8.71, 25.64], [7.86, 7.17, 36.11], [0.74, 5.72, 35.41], [0.73, 7.18, 33.75], [2.16, 5.73, 32.91], [7.86, 7.18, 31.28], [0.74, 5.72, 30.46], [0.69, 7.16, 28.72], [2.17, 5.79, 27.98], [7.82, 7.09, 26.45], [0.63, 5.55, 25.74]], "largest_force_eV_per_A": 0.079}, "run_times": ["structure search with the learned potential PET-MAD and D3 (288 atoms): 1,011 s on 16 vCPUs (AMD EPYC).", "r²SCAN+rVV10 potentials and edges of a bulk crystal in our DFT code (28 atoms): 9 s on 16 vCPUs (AMD EPYC).", "HSE06 band edges of a bulk crystal in our DFT code (28 atoms): 10 s on 60 vCPUs (AMD EPYC).", "r²SCAN+rVV10 relaxation of a slab in our DFT code, 3 runs (120 to 288 atoms): 125 to 2,056 s each on 16 vCPUs (AMD EPYC).", "r²SCAN+rVV10 single point of a slab in our DFT code (288 atoms): 302 s on 60 vCPUs (Intel Xeon).", "r²SCAN+rVV10 single point of a slab in our DFT code, 2 runs (120 to 168 atoms): 159 to 189 s each on 16 vCPUs (AMD EPYC)."]}